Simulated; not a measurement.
{"material": "I-4 Zr₃Te(110) on P4/nmm SnO(001)", "family": "metals on semiconductors and insulators", "design": {"substrate": "SnO", "film": "Zr3Te", "fit": 1}, "method": "One abrupt interface between two stoichiometric slabs in vacuum, at 0 K, with the film strained to the substrate. Indices are on the axes of each space group's standard setting. Each crystal was relaxed beforehand in r²SCAN+rVV10 in VASP. The learned potential PET-MAD ranked its faces and endings, and with D3 chose the arrangement, and but for magnetic metals and some other magnets set the film's thinning and inner displacements and each slab's far face, which DFT holds as they are. r²SCAN+rVV10 in our DFT code (PAW, 480 eV, dipole correction) relaxed up to 6 Å on each side of the interface, and the same atoms of each slab alone, for up to three pairs of endings. The values are those of the pair with the highest work of separation less the cost of its two cuts, which is the potential's less what the bare slabs gain in DFT. Band edges are those of the unstrained bulk crystals in HSE06, plus any spin–orbit shift from r²SCAN in VASP, lined up by the atoms' potentials in each slab's middle, and followed to the interface along any field there.", "check_against_measurements": {"summary": "The barriers were compared with published measurements on 249 pairs, whatever face was measured and with a pair's two barriers related by its measured gap, and were 0.45 eV off for electrons and 0.53 for holes (root mean square), with the largest misses on wide gaps. Their differences between two substrates under one metal beat predicting none, though for electrons only narrowly without the gaps of over 5 eV, but those between two metals on one substrate didn't: they were 0.44 eV off against 0.38, though 70% of those measured at 0.2 eV or more had the right sign. The works were compared with those of 62 pairs, mostly from liquid drops on ceramics or glass and then raised by 28% (the median by which the solid metals' calculated surface energies exceed their liquids' measured surface tensions), and were 0.76 J/m² too high on average, most of all on nitrides, SiC and diamond, and their differences were worse than predicting none (1.04 against 0.54 J/m²). The dipole is unchecked. Where two metals' barriers were calculated to differ by 0.65 eV or more, the measured difference was typically a third of that, so a ranking of metals is the calculation's, and may not hold in real contacts. The 25 electron barriers that were calculated at 0.6 eV or less, with 1.5 eV or more for holes, were 0.5 eV too low on average. About a fifth of the library was added after this comparison: most of its magnets, ordered alloys and semimetals, every crystal of over 24 atoms, and those with Pr, Nd or a noble gas. Eleven electron barriers with those metals, seven of them Cr's, were then 0.77 eV off, or 0.43 without Cr on BN, which was 2.2 eV too low. Three more were stopped unfinished.", "properties": {"electron barrier": {"bar": "missed, with an error in a change of substrate of 0.63 eV, against a bar of 0.40 and 1.31 for predicting no change", "least_change_taken_as_resolved": "0.65 eV"}, "hole barrier": {"bar": "missed, with an error in a change of substrate of 0.80 eV, against a bar of 0.40 and 1.71 for predicting no change", "least_change_taken_as_resolved": "0.8 eV"}}, "failed": {"a barrier's change between two metals on one substrate": "an error of 0.44 eV, against a bar of 0.40 and 0.38 for predicting no change", "work of separation": "an error in a change of 1.04 J/m², against a bar of 0.45 and 0.54 for predicting no change"}}, "known_limit": "Against measurements of liquid metals on crystals with a gap, this method's works of separation did worse than predicting no change. They are those of ideal, clean faces, and can be many times the measured ones, above all on diamond, SiC and nitrides.", "warnings": ["Nothing tests how far the two crystals would react in time, or whether this interface could be grown. Other faces, endings or oxygen contents can give very different values."], "caution": "Some of these results are doubtful; see the notes after them.", "substrate": {"formula": "SnO", "space_group": "P4/nmm", "lattice_lengths_A": [3.797, 3.797, 4.771], "face": "(001)", "cells_in_the_ending": 1, "outer_planes_before_relaxing": "Sn, O₂ at 1.2 Å, Sn at 2.3 Å", "on_the_relaxed_bare_face": "each element's outermost atom lies at a depth of 0.0 Å for Sn and 1.2 Å for O", "hse06_gap_eV": 0.24, "r2scan_rvv10_gap_without_spin_orbit_coupling_eV": -0.01, "spin_orbit_coupling_included": true, "bare_ionisation_energy_eV": 4.37, "bare_electron_affinity_eV": 4.13}, "film": {"formula": "Zr3Te", "space_group": "I-4", "lattice_lengths_A": [11.365, 11.365, 5.649], "face": "(110)", "cells_in_the_ending": 1, "outer_planes_before_relaxing": "Zr, Zr₂ at 1.3 Å, Zr₂ at 1.7 Å, Zr at 3.0 Å", "on_the_relaxed_bare_face": "each element's outermost atom lies at a depth of 0.0 Å for Zr and 3.3 Å for Te", "note": "The lattice lengths are the unstrained crystal's, and the bare levels the strained film's.", "bare_work_function_eV": 3.58}, "fit": "1 cell of Zr₃Te(110) on 3 of SnO(001), with [001] along [110], in 43.3 Å² and 92 atoms; the film is strained by +0.2% and −4.9% in the plane and +2.2% along its normal", "values": {"electron_barrier_eV": 0.11, "hole_barrier_eV": 0.13, "work_of_separation_J_per_m2": 1.95, "shortest_distance_across_A": 1.96, "interface_dipole_eV": -0.67}, "standard_errors": {"electron_barrier_eV": 0.2, "hole_barrier_eV": 0.2, "interface_dipole_eV": 0.2}, "definitions": {"electron_barrier_eV": "The substrate's conduction edge less the Fermi level.", "hole_barrier_eV": "The Fermi level less the substrate's valence edge.", "work_of_separation_J_per_m2": "The energy to part the interface into two relaxed slabs, with the film still strained.", "shortest_distance_across_A": "The shortest distance between an atom of the substrate and one of the film.", "interface_dipole_eV": "How far joining raises the film's levels against the substrate's, from where a common vacuum level puts them.", "standard_errors": "Rough allowances for tied endings, a field in a slab, charge in r²SCAN's bands or a semimetal's gap on the k-mesh. They aren't statistical, and leave out the method's own error."}, "search": ["the learned potential PET-MAD, with D3's dispersion, relaxed 30 placings of 3 pairs of endings, and has a work of separation of 2.04 J/m² for this one", "SnO ends, before relaxing and in one cell of its face, in Sn, O₂ at 1.2 Å, Sn at 2.3 Å", "Zr₃Te ends, before relaxing and in one cell of its face, in Zr, Zr₂ at 1.3 Å, Zr₂ at 1.7 Å, Zr at 3.0 Å"], "other_endings": ["in the same DFT with Zr₃Te ending in Zr₂, ZrTe at 0.6 Å, Te at 1.2 Å, Zr at 1.8 Å, which ranks 0.74 J/m² behind: electron barrier −0.27 eV, hole barrier 0.51 eV, dipole −0.62 eV and work of separation 1.26 J/m², with a bare work function of 3.24 eV for Zr₃Te and Zr–Sn nearest across (its joined cell's furthest atom, of Zr, moved 0.28 Å; less sure, for charge in r²SCAN's own bands and a negative barrier)", "in the same DFT with Zr₃Te ending in Te, ZrTe at 0.6 Å, Zr₂ at 1.1 Å, Zr₂ at 2.8 Å, which ranks 1.28 J/m² behind: electron barrier −0.27 eV, hole barrier 0.51 eV, dipole −0.06 eV and work of separation 0.65 J/m², with a bare work function of 3.80 eV for Zr₃Te and Zr–Sn nearest across (its joined cell's furthest atom, of Zr, moved 0.49 Å; less sure, for charge in r²SCAN's own bands and a negative barrier)"], "bonding": "shortest distance across 1.96 Å (Zr–O, the film's atom first); contacts within 1.17 times their covalent radii and 0.7 Å of both atoms' shortest: Zr–O 2.3 per nm² at 1.96 Å, Zr–Sn 9.2 per nm² at 2.72–3.10 Å", "structure": {"cell_A": [[3.797, 3.797, 0.0], [-7.594, 3.797, 0.0], [0.0, 0.0, 53.76]], "symbols": "Sn O O Sn Sn O O Sn Sn O O Sn Sn O O Sn Sn O O Sn Sn O O Sn Sn O O Sn Sn O O Sn Sn O O Sn Sn O O Sn Sn O O Sn Sn O O Sn Sn O O Sn Sn O O Sn Sn O O Sn Te Te Zr Zr Zr Zr Zr Zr Te Te Zr Zr Zr Zr Zr Zr Te Te Zr Zr Zr Zr Zr Zr Te Te Zr Zr Zr Zr Zr Zr", "substrate_atoms": 60, "positions_from_the_learned_potential_A": [[-3.8, 5.7, 7.19], [-3.8, 3.8, 8.36], [-1.9, 5.7, 8.36], [-1.9, 3.8, 9.51], [-3.8, 5.7, 12.1], [-3.8, 3.8, 13.25], [-1.9, 5.7, 13.25], [-1.9, 3.8, 14.4], [-3.8, 5.7, 16.87], [-3.8, 3.8, 18.02], [-1.9, 5.7, 18.02], [-1.9, 3.8, 19.17], [-3.8, 5.7, 21.64], [-3.8, 3.8, 22.79], [-1.9, 5.7, 22.79], [-1.9, 3.8, 23.94], [-3.46, 5.9, 26.81], [-3.69, 5.12, 28.75], [-5.35, 2.73, 27.59], [-2.21, 2.77, 29.9], [-0.0, 1.9, 7.19], [-0.01, 0.0, 8.36], [1.89, 1.9, 8.36], [-5.7, 3.8, 9.51], [-0.0, 1.9, 12.1], [0.0, 0.0, 13.25], [1.9, 1.9, 13.25], [-5.7, 3.8, 14.4], [-0.0, 1.9, 16.87], [0.0, 0.0, 18.02], [1.9, 1.9, 18.02], [-5.7, 3.8, 19.17], [-0.0, 1.9, 21.64], [0.0, 0.0, 22.79], [1.9, 1.9, 22.79], [-5.7, 3.8, 23.94], [-0.25, 1.96, 26.84], [3.07, 3.72, 27.52], [1.22, 1.62, 28.34], [-5.36, 3.84, 29.32], [-3.8, 1.9, 7.19], [-0.01, 3.8, 8.36], [-1.9, 1.9, 8.36], [1.89, 3.8, 9.51], [-3.8, 1.9, 12.1], [-0.0, 3.8, 13.25], [-1.9, 1.9, 13.25], [1.9, 3.8, 14.4], [-3.8, 1.9, 16.87], [-0.0, 3.8, 18.02], [-1.9, 1.9, 18.02], [1.9, 3.8, 19.17], [-3.8, 1.9, 21.64], [-0.0, 3.8, 22.79], [-1.9, 1.9, 22.79], [1.9, 3.8, 23.94], [0.08, 5.59, 26.61], [0.11, 3.91, 27.8], [-2.16, 2.44, 27.88], [1.69, 3.5, 29.03], [-2.76, 2.83, 46.57], [1.8, 2.57, 46.03], [-0.57, 4.44, 45.54], [-0.66, 1.19, 45.2], [-5.06, 3.78, 44.92], [-3.71, 6.04, 43.57], [-2.43, 3.01, 43.48], [0.92, 3.18, 43.18], [-1.01, 5.42, 42.87], [-0.69, 0.97, 42.31], [-5.39, 4.21, 41.75], [-3.05, 1.7, 40.53], [-2.55, 4.68, 40.42], [2.95, 2.99, 40.08], [-0.04, 2.49, 39.99], [-5.14, 3.98, 38.76], [-0.79, 4.91, 38.17], [-0.1, 0.75, 37.62], [-2.33, 2.68, 37.42], [1.27, 3.15, 37.12], [-3.34, 5.63, 36.93], [-5.64, 4.16, 35.39], [-0.54, 4.96, 35.24], [-1.02, 1.35, 34.89], [-2.94, 3.58, 34.68], [1.22, 2.9, 34.15], [-3.46, 6.18, 33.57], [-1.14, 3.69, 32.35], [-4.35, 2.91, 32.1], [1.03, 1.16, 31.88], [1.92, 4.32, 31.78], [-3.37, 5.63, 30.67]], "relaxed_positions_A": [[-3.8, 5.7, 7.19], [-3.8, 3.8, 8.36], [-1.9, 5.7, 8.36], [-1.9, 3.8, 9.51], [-3.8, 5.7, 12.1], [-3.8, 3.8, 13.25], [-1.9, 5.7, 13.25], [-1.9, 3.8, 14.4], [-3.8, 5.7, 16.87], [-3.8, 3.8, 18.02], [-1.9, 5.7, 18.02], [-1.9, 3.8, 19.17], [-3.8, 5.7, 21.64], [-3.8, 3.8, 22.79], [-1.9, 5.7, 22.79], [-1.9, 3.8, 23.94], [-3.59, 5.79, 26.85], [-3.72, 4.85, 28.75], [-5.43, 2.63, 27.68], [-1.71, 2.82, 29.78], [-0.0, 1.9, 7.19], [-0.01, 0.0, 8.36], [1.89, 1.9, 8.36], [-5.7, 3.8, 9.51], [0.0, 1.9, 12.1], [0.0, 0.0, 13.25], [1.9, 1.9, 13.25], [-5.7, 3.8, 14.4], [0.0, 1.9, 16.87], [0.0, 0.0, 18.02], [1.9, 1.9, 18.02], [-5.7, 3.8, 19.17], [0.0, 1.9, 21.64], [0.0, 0.0, 22.79], [1.9, 1.9, 22.79], [-5.7, 3.8, 23.94], [-0.2, 2.04, 26.53], [3.48, 3.86, 27.69], [1.62, 1.85, 27.66], [-5.91, 4.1, 29.02], [-3.8, 1.9, 7.19], [-0.01, 3.8, 8.36], [-1.9, 1.9, 8.36], [1.89, 3.8, 9.51], [-3.8, 1.9, 12.1], [0.0, 3.8, 13.25], [-1.9, 1.9, 13.25], [1.9, 3.8, 14.4], [-3.8, 1.9, 16.87], [0.0, 3.8, 18.02], [-1.9, 1.9, 18.02], [1.9, 3.8, 19.17], [-3.8, 1.9, 21.64], [0.0, 3.8, 22.79], [-1.9, 1.9, 22.79], [1.9, 3.8, 23.94], [0.03, 5.8, 26.59], [0.15, 3.95, 27.49], [-2.03, 2.31, 27.8], [1.7, 3.66, 28.82], [-2.66, 2.64, 46.54], [1.9, 2.38, 46.0], [-0.47, 4.26, 45.51], [-0.55, 1.01, 45.17], [-4.96, 3.59, 44.9], [-3.6, 5.85, 43.55], [-2.32, 2.82, 43.46], [1.02, 2.99, 43.15], [-0.9, 5.24, 42.84], [-0.58, 0.79, 42.28], [-5.29, 4.02, 41.73], [-2.94, 1.51, 40.5], [-2.45, 4.49, 40.39], [3.06, 2.8, 40.06], [0.06, 2.31, 39.96], [-5.03, 3.79, 38.74], [-0.68, 4.73, 38.14], [0.01, 0.57, 37.6], [-2.22, 2.49, 37.39], [1.38, 2.97, 37.09], [-3.23, 5.44, 36.9], [-5.51, 3.95, 35.36], [-0.4, 4.75, 35.22], [-0.9, 1.14, 34.84], [-2.8, 3.38, 34.7], [1.34, 2.69, 34.08], [-3.35, 5.94, 33.53], [-1.04, 3.49, 32.34], [-4.2, 2.54, 32.27], [1.24, 0.84, 31.89], [2.05, 4.16, 31.66], [-3.43, 5.35, 30.63]], "largest_force_eV_per_A": 0.031}, "notes_on_the_results": {"warnings": ["r²SCAN all but closes SnO's gap, so its edges are less sure.", "The Fermi level has reached r²SCAN's own conduction band, whose carriers hold it back, so the barriers are less sure. The edges are read just behind the relaxed atoms.", "The joined cell has rearranged, moving an atom of O in SnO by 1.6 Å, and another search could end elsewhere.", "The crystals have begun to react or mix, and the values include that. These atoms have lost at least half of their shortest bonds to their own crystal, and are bonded to the other: 1 O of SnO (from Sn to Zr) and 1 Sn of SnO (from O to Zr)."]}, "run_times": ["structure search with the learned potential PET-MAD and D3 (92 atoms): 198 s on 16 vCPUs (AMD EPYC).", "r²SCAN+rVV10 potentials and edges of a bulk crystal in our DFT code (4 atoms): 7 s on 16 vCPUs (Intel Xeon).", "HSE06 band edges of a bulk crystal in our DFT code (4 atoms): 8 s on 16 vCPUs (AMD EPYC).", "r²SCAN+rVV10 relaxation of a slab in our DFT code, 7 runs (32 to 92 atoms): 54 to 939 s each on 16 vCPUs (Intel Xeon).", "r²SCAN+rVV10 single point of a slab in our DFT code, 7 runs (32 to 92 atoms): 38 to 332 s each on 16 vCPUs (Intel Xeon)."]}